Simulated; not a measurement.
{"material": "amorphous Si₃₈Sr₃₁Mg₂₂La₉ oxynitride with 7% N", "family": "silicate, aluminate and oxynitride glasses", "design": {"Al": 0, "Mg": 22, "Sr": 31, "La": 9, "Y": 0, "Sc": 0, "Ta": 0, "Ti": 0, "nitrogen": 7}, "nominal_atomic_percent": {"Si": 15.99, "Sr": 13.04, "Mg": 9.26, "La": 3.79, "O": 53.87, "N": 4.05}, "method": "One small cell of this glass, which a learned potential quenched from the melt. r²SCAN in the DFT code relaxed the atoms without spin, in a cell whose volume the potential had set, and HSE06 was run on the result. A gap lies between a cell's highest filled and lowest empty levels at Γ, so tail and defect states count. The formation energy is from the elements' crystals and O₂ and N₂ molecules, with no correction. The quench is many orders of magnitude faster than any real melt's, and the glass has no hydrogen or pores, so a deposited film may be denser or lighter. This composition may crystallise, unmix or lose nitrogen when it is really melted.", "check_against_measurements": "None of these values has been checked against measurements.", "atoms_in_the_cell": {"La": 3, "Mg": 7, "N": 3, "O": 43, "Si": 13, "Sr": 10}, "shows_crystalline_order": false, "formation_energy_ev_per_atom": -3.006, "r2scan_gap_ev": 3.219, "hse06_gap_ev": 4.061, "relaxation": {"converged": true, "steps": 8, "energy_change_ev": -0.123, "largest_force_left_ev_per_angstrom": 0.037}, "structure_from_the_learned_potential": {"cubic_cell_side_angstrom": 10.442, "positions_angstrom": {"La": [[5.461, 1.991, 1.854], [3.002, 4.214, 8.509], [8.986, 1.344, 0.013]], "Mg": [[0.279, 10.338, 7.308], [6.194, 4.417, 9.865], [2.574, 4.455, 5.006], [5.906, 8.116, 3.391], [7.632, 7.996, 0.709], [9.67, 5.746, 9.897], [8.035, 5.799, 4.681]], "N": [[5.091, 3.372, 8.47], [6.1, 0.8, 7.806], [3.129, 1.525, 5.339]], "O": [[8.058, 9.828, 1.241], [2.382, 6.169, 4.097], [6.71, 6.895, 2.065], [7.876, 7.778, 4.521], [6.416, 8.059, 9.663], [7.801, 1.666, 2.412], [1.457, 8.88, 7.964], [5.612, 6.997, 7.48], [8.162, 4.877, 2.905], [3.103, 1.129, 2.561], [3.955, 7.842, 2.788], [9.836, 5.171, 5.073], [10.39, 3.569, 9.511], [1.77, 8.035, 0.069], [6.252, 10.06, 3.146], [0.424, 1.262, 5.782], [1.731, 3.22, 3.707], [5.83, 4.398, 1.487], [2.389, 3.485, 0.304], [0.253, 10.155, 0.108], [8.891, 0.38, 8.09], [7.489, 9.837, 6.106], [4.681, 1.172, 10.195], [0.438, 8.512, 2.254], [2.109, 6.378, 8.427], [6.903, 2.399, 10.085], [4.713, 5.935, 9.789], [2.594, 8.587, 5.129], [7.933, 2.112, 6.201], [9.518, 7.716, 0.061], [2.025, 1.21, 7.834], [0.133, 2.473, 1.405], [6.522, 5.225, 5.71], [9.416, 6.1, 7.981], [0.533, 5.213, 0.983], [9.913, 8.916, 5.923], [3.959, 5.119, 6.306], [1.638, 3.562, 6.574], [4.846, 7.227, 5.019], [3.844, 8.314, 8.92], [8.881, 10.184, 3.832], [7.819, 5.391, 0.217], [4.335, 3.244, 3.641]], "Si": [[3.03, 2.227, 3.774], [0.764, 3.68, 0.51], [5.658, 1.875, 9.049], [5.151, 7.304, 9.056], [0.313, 8.63, 0.653], [1.819, 1.919, 6.358], [8.556, 9.138, 5.072], [2.229, 7.888, 8.953], [7.723, 0.054, 2.676], [5.249, 6.082, 6.156], [3.351, 7.494, 4.231], [7.159, 5.349, 1.729], [7.619, 0.774, 7.076]], "Sr": [[8.167, 8.078, 8.001], [1.234, 10.119, 3.863], [0.029, 6.274, 2.981], [3.905, 9.959, 6.903], [3.61, 5.639, 1.587], [9.634, 2.853, 3.786], [0.74, 6.868, 6.422], [2.343, 0.956, 0.116], [9.542, 3.834, 7.147], [5.552, 2.9, 5.961]]}}, "structure_relaxed_by_dft": {"cubic_cell_side_angstrom": 10.442, "positions_angstrom": {"La": [[5.473, 1.923, 1.786], [3.045, 4.209, 8.522], [8.987, 1.36, 0.024]], "Mg": [[0.288, 10.367, 7.301], [6.199, 4.428, 9.859], [2.442, 4.516, 5.081], [5.925, 8.092, 3.399], [7.626, 7.977, 0.711], [9.665, 5.737, 9.896], [8.042, 5.768, 4.698]], "N": [[5.166, 3.401, 8.415], [6.102, 0.827, 7.755], [3.153, 1.617, 5.365]], "O": [[8.064, 9.804, 1.241], [2.339, 6.239, 4.173], [6.727, 6.879, 2.075], [7.923, 7.755, 4.526], [6.402, 8.032, 9.674], [7.824, 1.642, 2.403], [1.468, 8.883, 7.946], [5.568, 6.924, 7.532], [8.179, 4.875, 2.908], [3.056, 1.128, 2.573], [3.982, 7.781, 2.801], [9.854, 5.132, 5.085], [10.335, 3.572, 9.551], [1.736, 8.04, 0.055], [6.274, 10.04, 3.159], [0.438, 1.298, 5.733], [1.821, 3.305, 3.683], [5.852, 4.372, 1.482], [2.369, 3.471, 0.283], [0.222, 10.151, 0.059], [8.905, 0.449, 8.053], [7.527, 9.833, 6.083], [4.613, 1.222, 10.098], [0.43, 8.541, 2.236], [2.07, 6.369, 8.443], [6.893, 2.354, 10.083], [4.682, 5.927, 9.854], [2.662, 8.68, 5.114], [7.94, 2.111, 6.126], [9.502, 7.7, 0.063], [1.976, 1.222, 7.82], [0.163, 2.449, 1.423], [6.529, 5.244, 5.73], [9.385, 6.109, 7.987], [0.535, 5.2, 1.01], [9.952, 8.918, 5.894], [3.948, 5.086, 6.268], [1.58, 3.581, 6.621], [4.852, 7.222, 5.047], [3.832, 8.311, 8.934], [8.912, 10.159, 3.808], [7.827, 5.38, 0.222], [4.454, 3.138, 3.549]], "Si": [[3.08, 2.256, 3.764], [0.753, 3.672, 0.518], [5.667, 1.893, 9.005], [5.119, 7.282, 9.097], [0.285, 8.639, 0.635], [1.808, 1.955, 6.353], [8.587, 9.131, 5.056], [2.218, 7.882, 8.955], [7.744, 0.035, 2.672], [5.229, 6.063, 6.172], [3.362, 7.521, 4.256], [7.166, 5.333, 1.729], [7.624, 0.79, 7.032]], "Sr": [[8.135, 8.084, 8.003], [1.25, 10.148, 3.852], [0.015, 6.302, 2.983], [3.87, 10.044, 6.954], [3.594, 5.529, 1.677], [9.651, 2.85, 3.797], [0.699, 6.866, 6.465], [2.325, 0.923, 0.157], [9.509, 3.824, 7.19], [5.568, 2.914, 5.925]]}}, "run_times": ["a learned potential's quench at 7 K/ps in LAMMPS, 4 melts to a run, 4 runs (399 to 402 atoms): 2,130 to 3,711 s each on 4 vCPUs (AMD EPYC).", "a learned potential's quench of 6 small cells in LAMMPS (79 atoms): 221 s on 4 vCPUs (AMD EPYC).", "r²SCAN relaxation, 6 runs (76 to 80 atoms): 43 to 130 s each on 16 vCPUs (Intel Xeon).", "r²SCAN single point, 6 runs (76 to 80 atoms): 6 to 19 s each on 16 vCPUs (AMD EPYC, Intel Xeon).", "HSE06 single point, 6 runs (76 to 80 atoms): 26 to 40 s each on 16 vCPUs (Intel Xeon)."]}